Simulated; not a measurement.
{"formula": "Zr3V2Ga3", "space_group": "P6_3/mcm", "property": "Bader charges", "method": {"name": "r²SCAN, with Bader's analysis of the density", "program": "our DFT code", "known_error": "In our tests on over 100 crystals, our DFT code's and VASP's mean charges of an element differed by 0.01 e in the median, and by about 0.3 e at most, in perchlorates, where our DFT code's match a calculation with all the electrons."}, "notes": ["Sites are numbered by element in the order of the structure's list, and are given only where an element's atoms differ by 0.05 e or more.", "A range is over the atoms of one site, which the magnetic order or its distortion makes unlike.", "A Bader charge is not an oxidation state: in a salt it's usually smaller, and in an alloy it also counts how the atoms share the space.", "Our own script averages the atoms' charges, and gives any maximum of the density on a bond between two like atoms of a non-metal or metalloid to those atoms.", "Electrons between the atoms, as in an electride, count as an atom's unless the density has a maximum there.", "The remaining notes are on the crystal's structure and ground state.", "r²SCAN can give a metal moments that are too large, or that the real one lacks, and can choose the wrong order."], "caution": "The crystal's structure or ground state is in some doubt; see the notes after the results.", "structure": {"cell": {"a": 7.868, "c": 5.329}, "sites": [["Zr", "6g", 0.2475, 0, 0.25], ["V", "4d", "1/3", "2/3", 0], ["Ga", "6g", 0.599, 0, 0.25]], "relaxed_in": "r²SCAN", "starting_structure": "a guess, made by putting other elements into a known structure and scaling its cell"}, "values": {"mean_charges_e": {"Zr": 1.12, "V": 0.62, "Ga": -1.53}, "charges_of_unlike_sites_e": {"Ga": {"from": -1.56, "to": -1.49}}, "mean_basin_volumes_Å3": {"Zr": 17.2, "V": 13.3, "Ga": 21.6}}, "ground_state": {"method": "r²SCAN", "program": "our DFT code", "energy_above_hull_meV_per_atom": 27, "magnetic_order": "antiferromagnetic"}, "notes_on_the_results": {"notes": ["The remaining notes are on the crystal's structure and ground state.", "In its magnetic order, a distortion shifts atoms by up to 0.03 Å, which is averaged out in the structure that is given."]}, "run_times": {"this_property": ["Our DFT code, r²SCAN single point with Bader charges (32 atoms, 168 k-points, spin-polarised): 83 s on 16 vCPUs (AMD EPYC)."]}}